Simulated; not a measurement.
{"property": "how strain changes a point defect's energies", "host": "β-Ga2O3", "formula": "Ga2O3", "defect": "N on a site of O", "symbol": "N_O", "method": "Plane-wave PAW DFT, in a supercell of 170 sites with one k-point away from Γ, Gaussian smearing of 0.01 eV and no symmetry, at 0 K and without vibrations, dispersion or spin–orbit coupling. Each charge starts from its own lowest site, structure and spin, which a search of many sites, rebonded shapes and random moves had found in r²SCAN and HSE06, without strain and with an older build. HSE06 relaxed the atoms to 0.005 eV/Å without strain, and to 0.01 at each strain of the series. DD-r²SCAN and r²SCAN each moved the atoms again, without strain. Each method has its own lattice and elastic constants, and its cutoff's middle is 510 eV in HSE06, 570 eV in DD-r²SCAN and 570 eV in r²SCAN. DD-r²SCAN is a dielectric-dependent global hybrid on r²SCAN, whose 26.5% of exact exchange is the inverse of r²SCAN's optical permittivity. G₀W₀ gives only the slope of the host's gap, on r²SCAN's orbitals and lattice and among 4×2×2 k-points, and warned that its gap or screening isn't converged. Each relaxed cell was searched for lower electronic states, with an open shell's net spin held. A strained one starts from the unstrained structure and magnetic order, so another form may come lower under strain. Dipoles come from the stress less the perfect supercell's, averaged over the defect's own symmetry. Charged formation energies have Kumagai and Oba's correction, with r²SCAN's static permittivity and its slope in the strain. Their dipoles take the band edge's own slope, in place of the program's estimated offset.", "known_error": "Against measurements, and as a share of their mean size, HSE06 missed the volumes of 12 dopants in Si, Ge, GaAs and diamond by 20% on average, the pressure shifts of 16 levels in Si, Ge, GaAs and InP by 19%, and the traceless dipoles of 6 defects in Si and diamond by 26%, with every clear sign right. Most of those levels' shifts are largely the band's own. No other host was checked, and so no oxide or nitride.", "definitions": "Strain and stress are positive in tension. The conventional cell's a lies along x and its b in the plane of x and y, and tensors are listed as xx, yy, zz, yz, xz and xy. The elastic dipole is minus the formation energy's slope in the strain, with the atoms' chemical potentials fixed. The relaxation volume is that energy's slope in the pressure, where 1 Å³ is 6.24 meV/GPa. It's the crystal's change of volume at a fixed number of sites. An atom's listed neighbours are only its nearest, and may leave out bonds that are over about a tenth longer. A charged defect's values depend on where its electrons go, and have the Fermi level tied to the valence band's top unless they name the conduction band. Where a strain splits either edge, dipoles and slopes take its mean, while the series takes the highest valence state and the lowest conduction one. Under biaxial strain the crystal is a film on the named plane with a free face, and under uniaxial stress a bar along the named direction with free sides, both by linear elasticity. The values hold only for the printed form and its copies under the host's symmetry. Any form on an unlike site or along an unlike bond wasn't strained, though it can lie close in energy and have slopes of the other sign.", "notes": ["By the search it can also take the charge +2 and +4, at which it wasn't strained.", "All the methods share a supercell and k-point that needn't have the host's symmetry. Where an unpaired electron has nearly equal orbitals to choose from, that can pick one or turn the dipole."], "host_crystal": {"space_group": "C2/m", "a_b_c_Å": {"HSE06": [12.279, 3.042, 5.808], "DD-r²SCAN": [12.163, 3.017, 5.77], "r²SCAN": [12.256, 3.04, 5.809]}, "β_in_HSE06_degrees": 103.8, "volume_per_atom_Å3": {"HSE06": 10.53, "DD-r²SCAN": 10.28, "r²SCAN": 10.51}, "bulk_modulus_GPa": {"HSE06": 181, "DD-r²SCAN": 197, "r²SCAN": 181}, "elastic_constants_in_HSE06_GPa": {"C11": 246, "C12": 127, "C13": 135, "C15": -19, "C22": 357, "C23": 81, "C25": 14, "C33": 358, "C35": 8, "C44": 52, "C46": 18, "C55": 76, "C66": 99}, "band_gap_eV": {"HSE06": 4.19, "DD-r²SCAN": 5.74, "r²SCAN": 3.02}, "gap_under_pressure_meV_per_GPa": {"HSE06": 46.3, "DD-r²SCAN": 44.7, "r²SCAN": 45.0, "G₀W₀": 53.8}, "dipole_to_add_per_unit_charge_for_the_conduction_band_in_HSE06_eV": [8.4, 7.8, 9.0, 0.0, -0.6, 0.0]}, "states": [{"charge": 1, "net_spin_μB": 0, "structure_in_HSE06": {"point_group_within_0.1_Å": "m", "in_words": "One N has 1 O at 1.51 Å and 3 Ga at 1.96 to 2.05 Å, and lies 0.60 Å from a site of O, which in the perfect crystal has 3 neighbours at a mean 1.87 Å. The host's other largest moves are O by 0.70 Å.", "nearest_atoms_Å": ["N 0.00 0.00 0.00", "O -0.32 0.00 1.48", "Ga -0.92 1.53 -0.80", "Ga -0.92 -1.53 -0.81", "Ga 2.04 0.00 -0.23"]}, "Bader_charges_and_volumes_in_HSE06": "N -0.92 e and 10.9 Å³; the perfect host's Ga +2.01 e and 7.7 Å³; the perfect host's O -1.34 e and 12.4 Å³", "elastic_dipole_eV": {"HSE06": [9.8, 5.5, -7.3, 0.0, 0.2, 0.0], "DD-r²SCAN": [10.6, 5.8, -7.4, 0.0, 0.5, 0.0], "r²SCAN": [9.5, 5.4, -6.8, 0.0, 0.3, 0.0]}, "relaxation_volume_Å3": {"HSE06": 3.5, "DD-r²SCAN": 3.6, "r²SCAN": 3.5}, "relaxation_volume_with_the_Fermi_level_at_the_conduction_band_Å3": {"HSE06": 10.9, "DD-r²SCAN": 10.7, "r²SCAN": 10.7}, "slopes_of_the_formation_energy": {"meV_per_%_of_biaxial_strain": {"(0 0 1)": {"HSE06": -198, "DD-r²SCAN": -212, "r²SCAN": -193}}, "meV_per_%_of_strain_under_uniaxial_stress": {"[1 0 0]": {"HSE06": -106, "DD-r²SCAN": -115, "r²SCAN": -103}}}}, {"charge": 0, "net_spin_μB": 1, "structure_in_HSE06": {"point_group_within_0.04_Å": "m", "in_words": "One N has 3 Ga at 1.88 to 1.96 Å, and lies on a site of O, which in the perfect crystal has 3 neighbours at a mean 1.87 Å. The largest moments, in μB, are 0.78 on N.", "nearest_atoms_Å": ["N 0.00 0.00 0.00", "Ga -1.02 1.55 -0.31", "Ga -1.02 -1.55 -0.31", "Ga 1.94 0.00 0.30"]}, "Bader_charges_and_volumes_in_HSE06": "N -1.17 e and 13.0 Å³", "elastic_dipole_eV": {"HSE06": [2.9, 3.8, 0.3, 0.0, 0.3, 0.0], "DD-r²SCAN": [3.2, 4.1, 0.6, 0.0, 0.4, 0.0], "r²SCAN": [2.8, 3.7, 0.1, 0.0, 0.4, 0.0]}, "relaxation_volume_Å3": {"HSE06": 2.2, "DD-r²SCAN": 2.2, "r²SCAN": 2.1}, "slopes_of_the_formation_energy": {"meV_per_%_of_biaxial_strain": {"(0 0 1)": {"HSE06": -66, "DD-r²SCAN": -69, "r²SCAN": -65}}, "meV_per_%_of_strain_under_uniaxial_stress": {"[1 0 0]": {"HSE06": -18, "DD-r²SCAN": -19, "r²SCAN": -18}}}}, {"charge": -1, "net_spin_μB": 0, "structure_in_HSE06": {"point_group_within_0.1_Å": "m", "in_words": "One N has 4 Ga at 1.85 to 1.97 Å, and lies on a site of O, which in the perfect crystal has 4 neighbours at a mean 2.01 Å.", "nearest_atoms_Å": ["N 0.00 0.00 0.00", "Ga 1.34 0.00 -1.28", "Ga -1.78 0.00 -0.74", "Ga -0.12 1.46 1.32", "Ga -0.12 -1.46 1.32"]}, "Bader_charges_and_volumes_in_HSE06": "N -1.66 e and 12.6 Å³", "elastic_dipole_eV": {"HSE06": [5.1, 3.7, 3.5, 0.0, -0.1, 0.0], "DD-r²SCAN": [5.5, 4.0, 3.8, 0.0, -0.1, 0.0], "r²SCAN": [5.4, 3.8, 3.4, 0.0, 0.1, 0.0]}, "relaxation_volume_Å3": {"HSE06": 3.8, "DD-r²SCAN": 3.8, "r²SCAN": 3.9}, "relaxation_volume_with_the_Fermi_level_at_the_conduction_band_Å3": {"HSE06": -3.6, "DD-r²SCAN": -3.4, "r²SCAN": -3.3}, "slopes_of_the_formation_energy": {"meV_per_%_of_biaxial_strain": {"(0 0 1)": {"HSE06": -67, "DD-r²SCAN": -71, "r²SCAN": -71}}, "meV_per_%_of_strain_under_uniaxial_stress": {"[1 0 0]": {"HSE06": -29, "DD-r²SCAN": -31, "r²SCAN": -32}}}}], "levels": [{"transition": "(+1/0)", "above_the_valence_band_eV": {"HSE06": 1.63, "DD-r²SCAN": 2.01, "r²SCAN": 0.55}, "growth_of_its_distance_from_the_valence_band_meV_per_GPa": {"HSE06": -8, "DD-r²SCAN": -8, "r²SCAN": -9}, "growth_of_its_distance_from_the_conduction_band_meV_per_GPa": {"HSE06": 54, "DD-r²SCAN": 53, "r²SCAN": 54}}, {"transition": "(0/-1)", "notes": ["These charges' lowest forms are different centres, on unlike sites. So this level and its shifts hold only if the defect can move from one to the other."], "above_the_valence_band_eV": {"HSE06": 2.47, "DD-r²SCAN": 3.38, "r²SCAN": 1.72}, "growth_of_its_distance_from_the_valence_band_meV_per_GPa": {"HSE06": 10, "DD-r²SCAN": 9, "r²SCAN": 11}, "growth_of_its_distance_from_the_conduction_band_meV_per_GPa": {"HSE06": 36, "DD-r²SCAN": 35, "r²SCAN": 34}}], "agreement_of_the_methods": "Each of the defect's volumes and slopes has 3 methods. Of the 15 that aren't close to zero, they agree on every sign, and their range is a median 7% of the largest size. They agree on the order of the charges' volumes.", "series_in_HSE06": {"hydrostatic_pressure": {"volume_change_%": [-1.5, 0.0, 1.5], "pressure_GPa": [2.8, 0.0, -2.63], "band_gap_eV": [4.316, 4.19, 4.065], "charge_+1": {"change_in_formation_energy_meV": [59, 0, -57], "the_same_at_the_conduction_band_meV": [185, 0, -182], "mean_distance_from_N_to_its_1_nearest_O_Å": [1.512, 1.513, 1.515]}, "charge_0": {"change_in_formation_energy_meV": [37, 0, -37], "mean_distance_from_N_to_its_3_nearest_Ga_Å": [1.9, 1.908, 1.916]}, "charge_-1": {"change_in_formation_energy_meV": [66, 0, -64], "mean_distance_from_N_to_its_4_nearest_Ga_Å": [1.924, 1.933, 1.942]}, "(+1/0)_above_the_valence_band_eV": [1.609, 1.631, 1.651], "(0/-1)_between_different_centres_above_the_valence_band_eV": [2.503, 2.475, 2.447]}, "biaxial_strain_on_(0 0 1)": {"strain_%": [-2.0, -1.0, 0.0, 1.0, 2.0], "stress_GPa": [-7.17, -3.62, 0.0, 3.62, 7.17], "volume_change_per_unit_strain": 1.39, "band_gap_eV": [4.386, 4.293, 4.19, 4.038, 3.861], "rise_of_the_valence_top_beyond_its_mean_slope_meV": [-2, -1, 0, 41, 98], "charge_+1": {"change_in_formation_energy_meV": [411, 200, 0, -154, -288], "the_same_at_the_conduction_band_meV": [607, 303, 0, -306, -617], "mean_distance_from_N_to_its_1_nearest_O_Å": [1.514, 1.514, 1.513, 1.514, 1.513]}, "charge_0": {"change_in_formation_energy_meV": [124, 64, 0, -67, -136], "mean_distance_from_N_to_its_3_nearest_Ga_Å": [1.89, 1.898, 1.908, 1.919, 1.93]}, "charge_-1": {"change_in_formation_energy_meV": [142, 70, 0, -109, -233], "mean_distance_from_N_to_its_4_nearest_Ga_Å": [1.916, 1.924, 1.933, 1.941, 1.95]}, "(+1/0)_above_the_valence_band_eV": [1.343, 1.495, 1.631, 1.717, 1.782], "(0/-1)_between_different_centres_above_the_valence_band_eV": [2.494, 2.481, 2.475, 2.433, 2.378]}, "uniaxial_stress_along_[1 0 0]": {"strain_%": [-1.0, 0.0, 1.0], "stress_GPa": [-1.6, 0.0, 1.59], "volume_change_per_unit_strain": 0.39, "band_gap_eV": [4.221, 4.19, 4.157], "charge_+1": {"change_in_formation_energy_meV": [107, 0, -102], "the_same_at_the_conduction_band_meV": [138, 0, -136], "mean_distance_from_N_to_its_1_nearest_O_Å": [1.514, 1.513, 1.513]}, "charge_0": {"change_in_formation_energy_meV": [18, 0, -18], "mean_distance_from_N_to_its_3_nearest_Ga_Å": [1.904, 1.908, 1.912]}, "charge_-1": {"change_in_formation_energy_meV": [30, 0, -32], "mean_distance_from_N_to_its_4_nearest_Ga_Å": [1.93, 1.933, 1.935]}, "(+1/0)_above_the_valence_band_eV": [1.541, 1.631, 1.715], "(0/-1)_between_different_centres_above_the_valence_band_eV": [2.487, 2.475, 2.461]}}, "run_times": ["HSE06 relaxation and search for lower states of the perfect supercell, in the DFT code (170 atoms): 29 s on one H200.", "HSE06 relaxation and search for lower states, in the DFT code, 3 runs (170 atoms): 32 to 34 s each on one H200.", "HSE06 relaxations and searches for lower states under strain of the perfect supercell, in the DFT code, 2 runs (170 atoms): 53 to 57 s each on one H200.", "HSE06 relaxations and searches for lower states under strain of the perfect supercell, in the DFT code (170 atoms): 91 s on one H100.", "HSE06 relaxations and searches for lower states under strain, in the DFT code, 3 runs (170 atoms): 174 to 199 s each on one H200.", "DD-r²SCAN relaxation and search for lower states of the perfect supercell, in the DFT code (170 atoms): 42 s on one H200.", "DD-r²SCAN relaxation and search for lower states, in the DFT code, 3 runs (170 atoms): 36 to 53 s each on one H200.", "r²SCAN relaxation and search for lower states of the perfect supercell, in the DFT code (170 atoms): 139 s on 8 vCPUs (AMD EPYC).", "r²SCAN relaxation and search for lower states, in the DFT code, 3 runs (170 atoms): 127 to 221 s each on 8 vCPUs (AMD EPYC)."]}